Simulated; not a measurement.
{"series": "Interstitials at the 1/2⟨111⟩ 71° mixed dislocation in Ta", "what_changes": "the defect", "about": "These values are gathered from the members' own records, and the series may have further members that aren't given here. A pair of members is compared in the methods that have both. The methods disagree on it if two put it in opposite orders, each by more than any stated margin, and it's otherwise too close to tell if one is within that margin. Signs are counted likewise. A percentage is null where the mean size is within the margin. Agreement between methods doesn't show that they're right.", "quantities": [{"quantity": "the binding energy at the best place found, in eV (positive for attraction)", "methods_and_checks": ["Plane-wave PAW DFT, on periodic arrays of dislocations 1 to 4 nm apart. PBEsol relaxed the structures, or RPBE those of Fe, Co and Ni, and the other methods are single points. This kind of calculation narrowly missed its check against measurements. r²SCAN gave 9 of 13 bindings within a factor of 1.5 (median error 18%), while H in Al, N in Fe, O in Ta and Ag in Al were 36 to 70% too weak. Differences between like cases had 13 of 16 signs right, but a median error of 53%, where 50% was allowed. That covers only the hosts Al, Fe, Ni, Cu, Ag, Ta and W."], "members": [{"member": "H", "PBEsol": 0.18, "r²SCAN": 0.17, "RPBE": 0.16}, {"member": "He", "PBEsol": 0.63, "r²SCAN": 0.62, "RPBE": 0.72}, {"member": "B", "PBEsol": 1.05, "r²SCAN": 0.98, "RPBE": 0.89}, {"member": "C", "PBEsol": 0.51, "r²SCAN": 0.47, "RPBE": 0.48}, {"member": "N", "PBEsol": 0.33, "r²SCAN": 0.28, "RPBE": 0.3}, {"member": "O", "PBEsol": 0.27, "r²SCAN": 0.21, "RPBE": 0.24}, {"member": "F", "PBEsol": 0.89, "r²SCAN": 0.71, "RPBE": 0.86}, {"member": "S", "PBEsol": 1.59, "r²SCAN": 1.44, "RPBE": 1.42}, {"member": "Cl", "PBEsol": 1.5, "r²SCAN": 1.37, "RPBE": 1.45}, {"member": "Ta", "note": "Its record lists doubts.", "PBEsol": 3.98, "r²SCAN": 3.89, "RPBE": 3.85}], "agreement": {"margin": 0.03, "all methods": {"on_each_member's_sign": {"agree": 10, "disagree": 0}, "on_each_pair's_order": {"agree": 43, "disagree": 0, "too_close_to_tell": 2}}, "r²SCAN against PBEsol": {"on_each_member's_sign": {"agree": 10, "disagree": 0}, "on_each_pair's_order": {"agree": 45, "disagree": 0}, "mean_difference": -0.079, "mean_absolute_difference_as_percent_of_the_mean_size": 7.2, "mean_absolute_difference_in_changes_between_members_as_percent_of_their_mean_size": 6.0}, "RPBE against PBEsol": {"on_each_member's_sign": {"agree": 10, "disagree": 0}, "on_each_pair's_order": {"agree": 43, "disagree": 0, "too_close_to_tell": 2}, "mean_difference": -0.056, "mean_absolute_difference_as_percent_of_the_mean_size": 6.8, "mean_absolute_difference_in_changes_between_members_as_percent_of_their_mean_size": 7.6}}}]}